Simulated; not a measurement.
{"title": "H dissolved in OsAl, between its sites and at its vacancies", "series": ["H in intermetallic compounds, at vacancies", "H in intermetallic compounds, between the sites", "Light impurities in OsAl, at Al vacancies", "Light impurities in OsAl, at Os vacancies", "Light impurities in OsAl, between the sites"], "method": "Plane-wave PAW DFT in VASP 6.6.1, in a neutral periodic cell of the ideal crystal, of fixed size, with no spin–orbit coupling. The supercells have no spin, though PBEsol tested the guest's main structures for a moment. The learned potentials PET-MAD-S 1.6 and PET-OMat-S 1.0 proposed structures and shaped the optimiser's steps, and give none of the values. r²SCAN relaxed them with quicker settings: a coarse 2×2×2 k-mesh, a smearing of 0.2 eV, a cutoff of 400 eV, and softer PAW datasets, some with fewer semicore shells. Those also gave the guest's force constants, by central differences with the host held still. Its final energies are single points at 500 eV, with the recommended or harder datasets, on a 5×5×5 mesh in the coarse mesh's density (Harris's energy), extrapolated from a smearing of 0.1 eV to none. For those each structure was given any symmetry that it had within 0.1 Å, and stretched to those datasets' lattice, which was relaxed at 800 eV. r²SCAN+rVV10, PBEsol and RPBE gave single points at those structures on the coarse mesh, stretched to each one's own lattice (for r²SCAN+rVV10 only to first order, by the pressure), and take r²SCAN's correction for the mesh and its force constants. Each relaxed its own gases and elements.", "search": "Each potential relaxed the guest from starts all over the crystal and within 2.8 Å of each vacancy, and shook the lowest forms. Forms with a neighbour of another element in the vacancy, and the guest at that neighbour's site, were also sought. r²SCAN screened the unlike low ones by single points, and relaxed the likeliest. A lower form can be missed, and the guest meets no other defect or guest. Twenty random cases were searched again, harder and from another seed but with the same potentials. They gave no lower interstitial, and one trap that was 0.04 eV lower. ", "definitions": "A solution energy is that of putting one guest atom in the crystal, in the lowest form found, and is positive where that costs energy. It's static unless it has the zero-point energies, of the guest and the gas alone. At a vacancy the guest may take the empty site or lie beside it, and the removed atom joins its own pure element (face-centred cubic Al; hexagonal close-packed Os), so those energies are lower in a crystal that is poor in that element, and the sites are not for one equilibrium. A binding energy is that gained when an interstitial guest meets a vacancy that is already there. A solubility is the guests per host atom in equilibrium with 1 bar of each named gas, for an ideal gas and guests that don't meet. Above about −2 it only says how far the guest's activity must fall for the solution to be dilute, and any compound that the guest forms with the host would cap it. Values at a temperature count the guest's own harmonic vibrations and its equivalent places, but not the host's vibrations, expansion, melting or changes of phase, which can be worth a decade or two. A relaxation volume is the defect's swelling of the crystal at a fixed shape: the rise in the cell's pressure times its volume, over the bulk modulus for an even scaling of the perfect crystal. A free crystal's can differ much where the crystal is anisotropic or its atoms shift under pressure, and a small one even in sign. The strain energy is roughly what the even swelling would release, and hasn't been taken off.", "known_errors": "We found no sound measurement for this sort of guest and host, so these values are unchecked. In tests, a still finer mesh moved solution and binding energies by up to 0.07 eV (6%) in eight cases, harder datasets at 600 eV by up to 0.04 eV (1%) in six, and a self-consistent density moved five solution energies by up to 0.03 eV (1%). Seventeen metals' vacancies were within 3% of a second program's. The fine mesh's own correction can be 0.6 eV (20 to 60%), so the other methods, which borrow it, aren't wholly independent. The cell's size wasn't tested. Relaxation volumes come from the coarse mesh, and were up to 12% off for five interstitials, and probably about 20% for copper's vacancy, though one doubtful test gave 50%.", "host": {"name": "OsAl", "structure": "CsCl type", "space_group": "Pm-3m (221)", "r²SCAN lattice constants, Å": [2.998, 2.998, 2.998], "r²SCAN bulk modulus, under a uniform stretch with no relaxation, GPa": 260, "supercell": "108 sites, about 13 Å or more from their images", "formation energy, eV per atom": {"r²SCAN": -0.48, "r²SCAN+rVV10": -0.46, "PBEsol": -0.37, "RPBE": -0.39}, "r²SCAN mean Bader charges, e": {"Os": -2.2, "Al": 2.2}}, "forms": {"as an interstitial": {"solution energy, eV": {"from H₂ gas": {"static": {"r²SCAN": 0.58, "r²SCAN+rVV10": 0.55, "PBEsol": 0.44, "RPBE": 0.72}, "with zero-point energies": {"r²SCAN": 0.69, "r²SCAN+rVV10": 0.66, "PBEsol": 0.56, "RPBE": 0.83}}}, "agreement": "r²SCAN, r²SCAN+rVV10, PBEsol and RPBE put the static solution energy from H₂ gas from 0.44 to 0.72 eV, a spread of 48% of r²SCAN's value.", "log₁₀ of the solubility in this form": {"under H₂": {"100 °C": {"r²SCAN": -11.4, "r²SCAN+rVV10": -11.0, "PBEsol": -9.6, "RPBE": -13.3}, "400 °C": {"r²SCAN": -7.6, "r²SCAN+rVV10": -7.3, "PBEsol": -6.6, "RPBE": -8.6}, "800 °C": {"r²SCAN": -5.8, "r²SCAN+rVV10": -5.7, "PBEsol": -5.2, "RPBE": -6.5}}}, "r²SCAN's lowest form": {"form": "The guest lies 1.63 Å from the nearest site, which is one of Os.", "guest's nearest atoms' distances, Å": {"Os": [1.7, 1.7], "Al": [1.84, 1.84]}, "guest's Bader charge, e": -0.48, "guest's Bader volume, Å³": 3.5, "quanta of the guest's vibrations, meV": [126, 141, 235], "relaxation volume, Å³": 2.9, "strain energy of the fixed cell, eV": 0.0, "atoms around the guest (x y z from it, Å)": "Os 0.65 -1.57 0.00; Os 0.65 1.57 0.00; Al -0.92 0.00 1.59; Al -0.92 0.00 -1.59; Al 2.14 0.00 -1.51; Al 2.14 0.00 1.51; Os -2.37 1.49 0.00; Os -2.37 -1.49 0.00; Os 0.63 1.50 3.00; Os 0.63 -1.50 3.00; Os 0.63 1.50 -3.00; Os 0.63 -1.50 -3.00; Al -0.88 -3.00 -1.51; Al -0.88 -3.00 1.51; Al -0.88 3.00 -1.51; Al -0.88 3.00 1.51"}}, "at the Al vacancy": {"lone vacancy's formation energy, eV": {"r²SCAN": 3.21, "r²SCAN+rVV10": 3.31, "PBEsol": 3.08, "RPBE": 2.86}, "solution energy, with the making of the vacancy, eV": {"from H₂ gas": {"static": {"r²SCAN": 2.91, "r²SCAN+rVV10": 2.96, "PBEsol": 2.65, "RPBE": 2.72}, "with zero-point energies": {"r²SCAN": 2.98, "r²SCAN+rVV10": 3.03, "PBEsol": 2.72, "RPBE": 2.8}}}, "binding energy, eV": {"static": {"r²SCAN": 0.88, "r²SCAN+rVV10": 0.89, "PBEsol": 0.87, "RPBE": 0.85}, "with zero-point energies": {"r²SCAN": 0.92, "r²SCAN+rVV10": 0.94, "PBEsol": 0.92, "RPBE": 0.89}}, "agreement": "r²SCAN, r²SCAN+rVV10, PBEsol and RPBE put the static binding energy from 0.85 to 0.89 eV, a spread of 5% of r²SCAN's value.", "log₁₀ of the vacancies per host atom that would trap half of the guests": {"100 °C": {"r²SCAN": -12.2, "r²SCAN+rVV10": -12.4, "PBEsol": -12.1, "RPBE": -11.8}, "400 °C": {"r²SCAN": -6.7, "r²SCAN+rVV10": -6.8, "PBEsol": -6.7, "RPBE": -6.5}, "800 °C": {"r²SCAN": -4.2, "r²SCAN+rVV10": -4.3, "PBEsol": -4.2, "RPBE": -4.1}}, "the lone vacancy, in r²SCAN": "Its lowest form found isn't the plain one. Site with no atom of its own within 0.7 Å: Os (2.6 Å from the emptied site). An atom of Os (0.3 Å from the emptied site) stands on a site of Al.", "in r²SCAN": {"form": "The guest lies 1.31 Å from the nearest site, which is one of Os. Site with no atom of its own within 0.7 Å: Os (1.3 Å from the guest). An atom of Os (3.3 Å from the guest) stands on a site of Al.", "guest's nearest atoms' distances, Å": {"Os": [1.66], "Al": [2.13, 2.16, 2.16]}, "guest's Bader charge, e": -0.42, "guest's Bader volume, Å³": 5.4, "quanta of the guest's vibrations, meV": [86, 88, 236], "relaxation volume, Å³": 0.3, "strain energy of the fixed cell, eV": 0.0, "atoms around the guest (x y z from it, Å)": "Os 1.66 0.01 0.01; Al 0.17 -1.50 -1.50; Al 0.19 -1.52 1.52; Al 0.19 1.52 -1.52; Al 0.20 1.53 1.53; Os -2.65 1.34 1.34; Os -1.33 0.03 3.01; Os -1.33 3.01 0.03; Os -1.31 -3.03 0.01; Os -1.31 0.01 -3.03; Os 1.66 -2.99 0.01; Os 1.66 0.01 -2.99; Os 1.65 0.01 3.01; Os 1.65 3.01 0.01; Al -2.79 -1.48 -1.48"}}, "at the Os vacancy": {"lone vacancy's formation energy, eV": {"r²SCAN": 1.54, "r²SCAN+rVV10": 1.63, "PBEsol": 1.43, "RPBE": 1.3}, "solution energy, with the making of the vacancy, eV": {"from H₂ gas": {"static": {"r²SCAN": 1.31, "r²SCAN+rVV10": 1.36, "PBEsol": 1.07, "RPBE": 1.23}, "with zero-point energies": {"r²SCAN": 1.37, "r²SCAN+rVV10": 1.42, "PBEsol": 1.14, "RPBE": 1.3}}}, "binding energy, eV": {"static": {"r²SCAN": 0.81, "r²SCAN+rVV10": 0.82, "PBEsol": 0.8, "RPBE": 0.78}, "with zero-point energies": {"r²SCAN": 0.86, "r²SCAN+rVV10": 0.87, "PBEsol": 0.85, "RPBE": 0.83}}, "agreement": "r²SCAN, r²SCAN+rVV10, PBEsol and RPBE put the static binding energy from 0.78 to 0.82 eV, a spread of 5% of r²SCAN's value.", "log₁₀ of the vacancies per host atom that would trap half of the guests": {"100 °C": {"r²SCAN": -11.7, "r²SCAN+rVV10": -11.8, "PBEsol": -11.5, "RPBE": -11.3}, "400 °C": {"r²SCAN": -6.6, "r²SCAN+rVV10": -6.7, "PBEsol": -6.5, "RPBE": -6.4}, "800 °C": {"r²SCAN": -4.3, "r²SCAN+rVV10": -4.3, "PBEsol": -4.2, "RPBE": -4.1}}, "in r²SCAN": {"form": "The guest lies 1.31 Å from the nearest site, which is one of Os. Site with no atom of its own within 0.7 Å: Os (1.3 Å from the guest).", "guest's nearest atoms' distances, Å": {"Os": [1.67], "Al": [2.15, 2.15, 2.15, 2.15]}, "guest's Bader charge, e": -0.42, "guest's Bader volume, Å³": 5.6, "quanta of the guest's vibrations, meV": [85, 85, 231], "relaxation volume, Å³": -0.7, "strain energy of the fixed cell, eV": 0.0, "atoms around the guest (x y z from it, Å)": "Os 1.67 0.00 0.00; Al 0.19 -1.52 1.52; Al 0.19 1.52 -1.52; Al 0.19 1.52 1.52; Al 0.19 -1.52 -1.52; Os -1.31 0.00 3.04; Os -1.31 -3.04 0.00; Os -1.31 3.04 0.00; Os -1.31 0.00 -3.04; Os 1.67 0.00 3.00; Os 1.67 -3.00 0.00; Os 1.67 3.00 0.00; Os 1.67 0.00 -3.00; Al -2.79 1.48 1.48; Al -2.79 -1.48 -1.48; Al -2.79 -1.48 1.48; Al -2.79 1.48 -1.48"}}}, "run_times": ["a perfect crystal, relaxed in r²SCAN in VASP, 4 runs (1 to 2 atoms): 27 to 137 s each on 32 vCPUs (AMD EPYC).", "a perfect crystal, relaxed in PBEsol in VASP, 3 runs (1 to 2 atoms): 27 to 79 s each on 32 vCPUs (AMD EPYC).", "a perfect crystal, relaxed in RPBE in VASP, 3 runs (1 to 2 atoms): 27 to 114 s each on 32 vCPUs (AMD EPYC, Intel Xeon).", "a perfect crystal, relaxed in r²SCAN+rVV10 in VASP, 3 runs (1 to 2 atoms): 52 to 134 s each on 32 vCPUs (AMD EPYC, Intel Xeon).", "a reference gas, relaxed in r²SCAN in VASP, with its vibrations (2 atoms): 197 s on 16 vCPUs (AMD EPYC).", "a reference gas, relaxed in PBEsol in VASP, with its vibrations (2 atoms): 195 s on 16 vCPUs (AMD EPYC).", "a reference gas, relaxed in RPBE in VASP, with its vibrations (2 atoms): 90 s on 16 vCPUs (AMD EPYC).", "a reference gas, relaxed in r²SCAN+rVV10 in VASP, with its vibrations (2 atoms): 550 s on 16 vCPUs (AMD EPYC).", "single points in r²SCAN and r²SCAN+rVV10 in VASP, with Bader charges by critic2, and r²SCAN's levels on the fine mesh, 8 runs (107 to 109 atoms): 2,149 to 5,334 s each on 32 vCPUs (AMD EPYC, Intel Xeon).", "a PBEsol single point in VASP, on the coarse mesh, 8 runs (107 to 109 atoms): 424 to 830 s each on 16 vCPUs (AMD EPYC, Intel Xeon).", "a RPBE single point in VASP, on the coarse mesh, 8 runs (107 to 109 atoms): 377 to 744 s each on 16 vCPUs (AMD EPYC, Intel Xeon).", "a search for forms and paths with the learned potential PET-MAD-S 1.6, which only proposes structures (109 atoms): 1,491 s on 8 vCPUs (AMD EPYC).", "a search for forms and paths with the learned potential PET-OMat-S 1.0, which only proposes structures (109 atoms): 795 s on 8 vCPUs (Intel Xeon).", "the choice of the next runs, with any further paths from the learned potential PET-MAD-S 1.6, 3 runs: 3 s each on 4 vCPUs (AMD EPYC).", "a r²SCAN single point in VASP, to screen a proposed structure, 21 runs (107 to 109 atoms): 391 to 1,281 s each on 16 vCPUs (AMD EPYC, Intel Xeon).", "a r²SCAN relaxation in VASP, with the guest's force constants, 5 runs (108 to 109 atoms): 1,466 to 3,501 s each on 32 vCPUs (AMD EPYC, Intel Xeon).", "a r²SCAN search for a saddle in VASP, with the guest's force constants and a descent to its ends, 2 runs (109 atoms): 1,734 to 2,108 s each on 32 vCPUs (AMD EPYC, Intel Xeon).", "PBEsol single points in VASP, with and without spin, 4 runs (108 to 109 atoms): 1,100 to 1,637 s each on 16 vCPUs (AMD EPYC).", "a search for single sites' forms with the learned potential PET-MAD-S 1.6, which only proposes structures, 2 runs (107 atoms): 229 to 394 s each on 4 vCPUs (AMD EPYC).", "a search for single sites' forms with the learned potential PET-OMat-S 1.0, which only proposes structures, 2 runs (107 atoms): 161 to 229 s each on 4 vCPUs (AMD EPYC).", "a r²SCAN relaxation in VASP, 2 runs (107 atoms): 870 to 976 s each on 32 vCPUs (AMD EPYC).", "a search for the guest's forms at a vacancy with the learned potential PET-MAD-S 1.6, which only proposes structures, 4 runs (108 atoms): 132 to 230 s each on 8 vCPUs (AMD EPYC, Intel Xeon).", "a search for the guest's forms at a vacancy with the learned potential PET-OMat-S 1.0, which only proposes structures, 2 runs (108 atoms): 126 to 207 s each on 8 vCPUs (AMD EPYC)."]}